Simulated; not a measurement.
{"formula": "MnSeAt", "space_group": "Pmmn", "property": "magnetic ground state among collinear orders", "method": {"name": "r²SCAN+rVV10", "program": "dft", "known_error": "On metals of V to Ni other than oxides and halides in our tests, it told rightly whether a magnet has a net moment or is an antiferromagnet in 82 of 96, made strong magnets' net moments 14% too large on average, and gave moments to 13 of 22 that have no magnetic order."}, "notes": ["The moments are spins alone, and a site's is that within a sphere whose radius is about 0.4 of its atom's shortest bond.", "The values with spin–orbit coupling rest on a further run, with no atom moved and the spins started along c. All the others leave it out.", "The polarisation is averaged over about 0.1 eV.", "Nearly all the compounds of At from which the hull is built are copies of like elements' compounds, so a missing competing phase is likelier than usual.", "Spin–orbit coupling, left out unless a result names it, is strong in At. In our r²SCAN tests it raised four astatides' formation energies by 0.2 eV per At atom, lowered KAtF₄'s by as much, and narrowed the astatides' gaps by up to 0.9 eV.", "r²SCAN+rVV10 can give a metal moments that are too large, or that the real one lacks, and can choose the wrong order.", "r²SCAN's large moments on Mn made several metals' volumes over 5% too large in our tests."], "caution": "Some of these results are doubtful; see the notes after them.", "values": {"magnetic_order": "ferromagnetic", "kind_of_order_is_decided_in_this_method": true, "net_moment_μB_per_formula_unit": 4.0, "magnetisation_T": 0.53, "site_moments_μB": {"Mn": 3.99, "Se": -0.12, "At": -0.07}, "spin_polarisation_at_fermi_level_percent": 100, "whole_band_gap_of_the_insulating_spin_eV": 1.55, "with_spin_orbit": {"sizes_of_spin_moments_μB": {"Mn": 4.01}, "net_spin_moment_μB_per_formula_unit": 4.07}, "without_it_on_the_same_k_points": {"sizes_of_spin_moments_μB": {"Mn": 3.99}, "net_spin_moment_μB_per_formula_unit": 4.0}, "list_of_orders": [{"order": "parallel spins", "energy_meV_per_magnetic_atom": 0}, {"order": "spins opposed in none of the Mn–Mn pairs at 3.79 Å, none at 5.15 Å and all at 7.52 Å", "energy_meV_per_magnetic_atom": 26}, {"order": "spins opposed in all of the Mn–Mn pairs at 3.79 Å, none at 5.15 Å and none at 7.52 Å", "energy_meV_per_magnetic_atom": 33}, {"order": "spins opposed in 1/4 of the Mn–Mn pairs at 3.79 Å, none at 5.15 Å and 3/4 at 7.52 Å", "energy_meV_per_magnetic_atom": 50}, {"order": "spins opposed in half of the Mn–Mn pairs at 3.79 Å, all at 5.15 Å and half at 7.52 Å", "energy_meV_per_magnetic_atom": 139}]}, "structure": {"origin_choice": 2, "cell": {"a": 3.857, "b": 5.151, "c": 8.79}, "sites": [["Mn", "2a", 0.25, 0.25, 0.114], ["Se", "2b", 0.25, 0.75, 0.0782], ["At", "2b", 0.25, 0.75, 0.6469]], "relaxed_in": "r²SCAN+rVV10", "starting_structure": "a guess, made by putting other elements into a structure that a learned potential had relaxed, and scaling its cell"}, "ground_state": {"method": "r²SCAN+rVV10", "program": "dft", "energy_above_hull_meV_per_atom": 46}, "notes_on_the_results": {"notes": ["By their coarse meshes of k-points, the list's energies can be several meV off.", "The pairs that Se bridges at over 140° are Mn–Se–Mn at 5.15 Å (166°).", "This is the lowest state found from 13 collinear starts. The list's distances and energies, per Mn, are from rougher runs with fewer k-points, on the structure relaxed from parallel spins. With the two compared states relaxed and with the full k-points, the best other state lies 23 meV per Mn higher. The list leaves out further states, from +51 up.", "It is a half-metal, with its gap in the minority spin."]}}